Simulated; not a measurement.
{"series": "Thermal ALD from RuH2(PF3)4 and AlCl3 and then H2", "what_changes": "the film or its face", "about": "These values are gathered from the members' own records, and the series may have further members that aren't given here. A pair of members is compared in the methods that have both. The methods disagree on it if two put it in opposite orders, each by more than any stated margin, and it's otherwise too close to tell if one is within that margin. Signs are counted likewise. A percentage is null where the mean size is within the margin. Agreement between methods doesn't show that they're right.", "quantities": [{"quantity": "the lowest temperature at which the precursor by itself goes on depositing its metal, or a carbide, nitride, oxide or phosphide of it, in K", "methods_and_checks": ["Our own mean-field simulations of thermal ALD on one face of the film, every 25 °C from 50 to 650 °C, with rate constants from plane-wave DFT: rev-vdW-DF2's structures and vibrations, and each functional's single points. Doses are 10 Pa of the precursor for 2 s and 100 Pa of each co-reactant for 10 s. optB88-vdW is close kin to rev-vdW-DF2, and RPBE has no dispersion, which can give a molecule a false barrier to landing. The model has only the film's own surface and buries free carbon only where a quantity says so, so it can miss the decomposition that ends a real window. It assumes that by-products never return, so that an uphill cycle can run, that a dose of Si or B limits itself, and that just one layer of a compound film can react in a cycle, and mixes freely. It also assumes that H and a co-reactant's own species don't crowd the precursor's, though in DFT's layers they do. Many windows rest on that, so a note gives rev-vdW-DF2's value with shared crowding where it differs. Each cycle has its own list of steps, whose choice can change a carbon-bearing precursor's growth hundreds of times, and decide whether there is any. A full layer can jam, since a step's products need their whole size in it, which can give a false lack of growth. Growth can be very sensitive to those sizes: making one residue 7% smaller cut one cycle's a hundredfold, and giving fragments that differ only in H their own sizes, in place of one, moved some onsets by over 200 K, in several functionals alike. Growth counts as the film's where it's near its composition, the precursor doesn't go on depositing with its residues, and no one foreign solid stays favoured, with over one atom a nm² of its foreign elements on the face, through all the doses (in unlimited growth, the precursor's) of the last cycle, or of most of the last ones where they swing. One usually is after some dose, so a real film may be impure. Growth doesn't count as self-limited where a longer dose of the precursor, or of a co-reactant with Al or Zn, was found to raise the deposit steeply, to several layers. All four functionals put every checked deposition from a halide, a carbonyl or RuO4 too far uphill, by about half of its enthalpy's mean size, so a lack of growth, or etching, may be false even where they agree. This model missed our pass mark against published processes (70% of each outcome right, and temperatures within 50 K, better than guessing their median and 75% in order). So did an earlier version, whose cases guided its changes. It ran at its own doses, on flat faces, and is fitted to no case, but wasn't built blind to any. Growth counted, self-limited or not, at any temperature that the paper tried, unless one foreign solid stayed favoured. The figures are rev-vdW-DF2's. Its new cases are too few for a pass. Of 6 processes that grew the metal, it grew it in 3, but all of those are just old cases with one more dose. In 6 that grew an oxide or a nitride, it grew no metal, but nothing else either. For 7 precursors, its temperatures of decomposition were a mean 219 K from the published ones (42% of the absolute temperature; +162 K with its sign), or 120 K (23%; +40 K) if their carbon can become graphite, against 85 K for guessing their median. Many of the published ones are only upper bounds, and one is disputed. On the old cases, which are no test of the changes, it grew the metal in 19 of the 24 that did (RPBE in 4, and rev-vdW-DF2 in 2 if every adsorbate crowds every other), and wrongly in 3 of the 11 that didn't. It was off by 78 K (16%; +58 K) in 18 lowest reported temperatures of growth, against 47 K for guessing, and by 267 K (50%; +255 K) in 8 of decomposition, or 126 K (24%; +37 K) with graphite, against 86 K. Temperatures outside 50 to 650 °C count as those ends, and without graphite 9 of the 15 precursors didn't decompose below 650 °C. Most of the processes that grew the metal burn the ligands of Ru, Rh or Ir, and none confirms the model's growth from a chloride, or of a silicide or an aluminide. The model also missed our pass mark on published processes for Co, Cu, Ni, Pt, W and four nitrides, with no silicide or aluminide among them. They were listed beforehand, but the model was then changed after runs on closely related cycles, and a few weren't calculated. In rev-vdW-DF2 it grew the metal in 13 of 15 that did (7 if every adsorbate crowds every other, and 4 in RPBE), though two of those were only a Cu precursor's own decomposition. The count stayed at 13 until more of nitrogen's steps were added, which made it 14, but that came after these results had been seen, so the gain is no test. It grew the metal in just 2 of 12 more that had been set aside as poorer tests. It grew a conducting nitride in 2 of 10 that did, and only from 450 °C. Of 28 that gave an oxide, another nitride or nothing, it wrongly grew the conductor in 11 (4 with that crowding), and nothing in 14. With O₂ or O₃ as the only co-reactant, all 12 processes of Co, Cu, Ni and W really gave oxides, but it gave the metal in 7. It was off by a mean 122 K (23% of the absolute temperature; +89 K with its sign) in 11 lowest reported temperatures of growth, most of all on the nitrides, against 79 K for guessing their median. In 11 temperatures of decomposition, many only bounds and none on Cu or Ni, it was off by 264 K (51%; +264 K), or 135 K (26%; +84 K) with graphite, against 66 K. Those figures count as 650 °C the 2 that didn't grow below that, and the 7 that didn't decompose (1 with graphite)."], "members": [{"member": "RuAl(100)", "note": "None up to 923 K in RPBE. With shared crowding, 698 K. Any metal from the precursor by itself grows at this compound face's rates, though it would soon cover the face, so such growth may be false. AlF3 leaves as fast as its vapour pressure in the model allows at 425 °C in optB88-vdW. That rate is an upper bound, and the pressure can be several powers of ten off, so any etching, onset or end of growth there is unsure.", "rev-vdW-DF2": 673.0, "r²SCAN+rVV10": 723.0, "optB88-vdW": 798.0}, {"member": "RuAl(110)", "note": "None up to 923 K in RPBE. With shared crowding, 623 K. Any metal from the precursor by itself grows at this compound face's rates, though it would soon cover the face, so such growth may be false.", "rev-vdW-DF2": 398.0, "r²SCAN+rVV10": 448.0, "optB88-vdW": 373.0}], "agreement": {"margin": 25.0, "all methods": {"on_each_member's_sign": {"agree": 2, "disagree": 0}, "on_each_pair's_order": {"agree": 1, "disagree": 0}}, "r²SCAN+rVV10 against rev-vdW-DF2": {"on_each_member's_sign": {"agree": 2, "disagree": 0}, "on_each_pair's_order": {"agree": 1, "disagree": 0}, "mean_difference": 50.0, "mean_absolute_difference_as_percent_of_the_mean_size": 9.3, "mean_absolute_difference_in_changes_between_members_as_percent_of_their_mean_size": 0.0}, "optB88-vdW against rev-vdW-DF2": {"on_each_member's_sign": {"agree": 2, "disagree": 0}, "on_each_pair's_order": {"agree": 1, "disagree": 0}, "mean_difference": 50.0, "mean_absolute_difference_as_percent_of_the_mean_size": 14.0, "mean_absolute_difference_in_changes_between_members_as_percent_of_their_mean_size": 54.5}}}, {"quantity": "the width of the film's window of self-limited growth up to 400 °C, in K (25 for each temperature in it)", "methods_and_checks": ["Our own mean-field simulations of thermal ALD on one face of the film, every 25 °C from 50 to 650 °C, with rate constants from plane-wave DFT: rev-vdW-DF2's structures and vibrations, and each functional's single points. Doses are 10 Pa of the precursor for 2 s and 100 Pa of each co-reactant for 10 s. optB88-vdW is close kin to rev-vdW-DF2, and RPBE has no dispersion, which can give a molecule a false barrier to landing. The model has only the film's own surface and buries free carbon only where a quantity says so, so it can miss the decomposition that ends a real window. It assumes that by-products never return, so that an uphill cycle can run, that a dose of Si or B limits itself, and that just one layer of a compound film can react in a cycle, and mixes freely. It also assumes that H and a co-reactant's own species don't crowd the precursor's, though in DFT's layers they do. Many windows rest on that, so a note gives rev-vdW-DF2's value with shared crowding where it differs. Each cycle has its own list of steps, whose choice can change a carbon-bearing precursor's growth hundreds of times, and decide whether there is any. A full layer can jam, since a step's products need their whole size in it, which can give a false lack of growth. Growth can be very sensitive to those sizes: making one residue 7% smaller cut one cycle's a hundredfold, and giving fragments that differ only in H their own sizes, in place of one, moved some onsets by over 200 K, in several functionals alike. Growth counts as the film's where it's near its composition, the precursor doesn't go on depositing with its residues, and no one foreign solid stays favoured, with over one atom a nm² of its foreign elements on the face, through all the doses (in unlimited growth, the precursor's) of the last cycle, or of most of the last ones where they swing. One usually is after some dose, so a real film may be impure. Growth doesn't count as self-limited where a longer dose of the precursor, or of a co-reactant with Al or Zn, was found to raise the deposit steeply, to several layers. All four functionals put every checked deposition from a halide, a carbonyl or RuO4 too far uphill, by about half of its enthalpy's mean size, so a lack of growth, or etching, may be false even where they agree. This model missed our pass mark against published processes (70% of each outcome right, and temperatures within 50 K, better than guessing their median and 75% in order). So did an earlier version, whose cases guided its changes. It ran at its own doses, on flat faces, and is fitted to no case, but wasn't built blind to any. Growth counted, self-limited or not, at any temperature that the paper tried, unless one foreign solid stayed favoured. The figures are rev-vdW-DF2's. Its new cases are too few for a pass. Of 6 processes that grew the metal, it grew it in 3, but all of those are just old cases with one more dose. In 6 that grew an oxide or a nitride, it grew no metal, but nothing else either. For 7 precursors, its temperatures of decomposition were a mean 219 K from the published ones (42% of the absolute temperature; +162 K with its sign), or 120 K (23%; +40 K) if their carbon can become graphite, against 85 K for guessing their median. Many of the published ones are only upper bounds, and one is disputed. On the old cases, which are no test of the changes, it grew the metal in 19 of the 24 that did (RPBE in 4, and rev-vdW-DF2 in 2 if every adsorbate crowds every other), and wrongly in 3 of the 11 that didn't. It was off by 78 K (16%; +58 K) in 18 lowest reported temperatures of growth, against 47 K for guessing, and by 267 K (50%; +255 K) in 8 of decomposition, or 126 K (24%; +37 K) with graphite, against 86 K. Temperatures outside 50 to 650 °C count as those ends, and without graphite 9 of the 15 precursors didn't decompose below 650 °C. Most of the processes that grew the metal burn the ligands of Ru, Rh or Ir, and none confirms the model's growth from a chloride, or of a silicide or an aluminide. The model also missed our pass mark on published processes for Co, Cu, Ni, Pt, W and four nitrides, with no silicide or aluminide among them. They were listed beforehand, but the model was then changed after runs on closely related cycles, and a few weren't calculated. In rev-vdW-DF2 it grew the metal in 13 of 15 that did (7 if every adsorbate crowds every other, and 4 in RPBE), though two of those were only a Cu precursor's own decomposition. The count stayed at 13 until more of nitrogen's steps were added, which made it 14, but that came after these results had been seen, so the gain is no test. It grew the metal in just 2 of 12 more that had been set aside as poorer tests. It grew a conducting nitride in 2 of 10 that did, and only from 450 °C. Of 28 that gave an oxide, another nitride or nothing, it wrongly grew the conductor in 11 (4 with that crowding), and nothing in 14. With O₂ or O₃ as the only co-reactant, all 12 processes of Co, Cu, Ni and W really gave oxides, but it gave the metal in 7. It was off by a mean 122 K (23% of the absolute temperature; +89 K with its sign) in 11 lowest reported temperatures of growth, most of all on the nitrides, against 79 K for guessing their median. In 11 temperatures of decomposition, many only bounds and none on Cu or Ni, it was off by 264 K (51%; +264 K), or 135 K (26%; +84 K) with graphite, against 66 K. Those figures count as 650 °C the 2 that didn't grow below that, and the 7 that didn't decompose (1 with graphite)."], "members": [{"member": "RuAl(100)", "note": "Any metal from the precursor by itself grows at this compound face's rates, though it would soon cover the face, so such growth may be false. AlF3 leaves as fast as its vapour pressure in the model allows at 425 °C in optB88-vdW. That rate is an upper bound, and the pressure can be several powers of ten off, so any etching, onset or end of growth there is unsure.", "rev-vdW-DF2": 0.0, "r²SCAN+rVV10": 0.0, "optB88-vdW": 0.0, "RPBE": 0.0}, {"member": "RuAl(110)", "note": "Any metal from the precursor by itself grows at this compound face's rates, though it would soon cover the face, so such growth may be false. AlCl2F leaves as fast as its vapour pressure in the model allows at 150 °C in optB88-vdW. That rate is an upper bound, and the pressure can be several powers of ten off, so any etching, onset or end of growth there is unsure. Growth counts as self-limited at 525 to 650 °C in rev-vdW-DF2; 575 to 650 °C in r²SCAN+rVV10; 650 °C in optB88-vdW, though it's unlimited at a lower temperature. Only thresholds tell the two apart, so it may still rise in step with the dose.", "rev-vdW-DF2": 0.0, "r²SCAN+rVV10": 0.0, "optB88-vdW": 0.0, "RPBE": 0.0}], "agreement": {"margin": 25.0, "all methods but RPBE": {"on_each_member's_sign": {"agree": 0, "disagree": 0, "too_close_to_tell": 2}, "on_each_pair's_order": {"agree": 0, "disagree": 0, "too_close_to_tell": 1}}, "all methods": {"on_each_member's_sign": {"agree": 0, "disagree": 0, "too_close_to_tell": 2}, "on_each_pair's_order": {"agree": 0, "disagree": 0, "too_close_to_tell": 1}}, "r²SCAN+rVV10 against rev-vdW-DF2": {"on_each_member's_sign": {"agree": 0, "disagree": 0, "too_close_to_tell": 2}, "on_each_pair's_order": {"agree": 0, "disagree": 0, "too_close_to_tell": 1}, "mean_difference": 0.0, "mean_absolute_difference_as_percent_of_the_mean_size": null, "mean_absolute_difference_in_changes_between_members_as_percent_of_their_mean_size": null}, "optB88-vdW against rev-vdW-DF2": {"on_each_member's_sign": {"agree": 0, "disagree": 0, "too_close_to_tell": 2}, "on_each_pair's_order": {"agree": 0, "disagree": 0, "too_close_to_tell": 1}, "mean_difference": 0.0, "mean_absolute_difference_as_percent_of_the_mean_size": null, "mean_absolute_difference_in_changes_between_members_as_percent_of_their_mean_size": null}, "RPBE against rev-vdW-DF2": {"on_each_member's_sign": {"agree": 0, "disagree": 0, "too_close_to_tell": 2}, "on_each_pair's_order": {"agree": 0, "disagree": 0, "too_close_to_tell": 1}, "mean_difference": 0.0, "mean_absolute_difference_as_percent_of_the_mean_size": null, "mean_absolute_difference_in_changes_between_members_as_percent_of_their_mean_size": null}}}]}